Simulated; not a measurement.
{"property": "segregation of a dopant, solute or vacancy to a planar fault", "host": "Al", "host_structure": "fcc", "fault": "top of the slip by 1/6[1 1 -2] on (1 1 1)", "guest": "La on a site of Al", "series": ["Guests on sites of Al at the top of the slip by 1/6[1 1 -2] on (1 1 1) in fcc Al"], "definition": "A segregation energy is that of the cell with the guest at a site, less that with it at the reference, 10.4 Å from the fault's middle. A negative one means that the fault binds the guest. The crystal has slipped by 0.62 of the vector, where its energy is highest, so a negative one lowers the barrier to slip.", "method": "r²SCAN, with plane waves and PAW, in a fixed periodic cell of 120 sites, in which the faults lie 23 Å apart and the guest 9.8 Å from its images. The learned potential PET-MAD, which knows no charge, relaxed 15 starts, with the guest or its neighbours pushed off each site. r²SCAN relaxed every atom, from each ideal site, keeping each start's symmetry, with each atomic plane's centre held sideways. The plane waves faded out smoothly about a cutoff of 300 eV, with Gaussian smearing of 0.2 eV, and energies are taken to zero width. It was relaxed on 4×4×2 k-points, and its energy is on 10×10×3. The DFT code's search for lower electronic states ran on each final structure, on the coarser mesh, and included magnetic ones. PBEsol and RPBE repeated the main sites as single points on r²SCAN's structures, at 300 and 300 eV. The structures were scaled by 1.005 for PBEsol and 1.018 for RPBE, which brings the pure host to that functional's own volume. There is no spin–orbit coupling, and no vibration or temperature. Neighbours are listed out to 3.45 Å, or to 1.22 times the nearest one's distance if that is more.", "known_errors": "These segregation energies haven't been checked against measurements. Wider or longer cells, or denser k-meshes, moved the energies of ten substitutional solutes in nonmagnetic elemental metals by 0.005 eV (5%) on average, and at most by 0.02. Larger cells weren't tried in compounds. A search with three times the starts and no symmetry changed one of 13 cases drawn at random, none of them an interstitial, by over 0.01 eV. That was Ni in TiN, by 0.06, which can leave its site in several directions. A metal's expansion is an estimate, corrected by the finer mesh's stress and a guessed stiffness, and can differ by 0.05 Å from its relaxed structure's.", "segregation_energy_on_the_site_nearest_the_fault's_middle_eV": {"r2SCAN": -0.564, "PBEsol": -0.48, "RPBE": -0.479}, "agreement": "The methods agree on the sign. They span 0.085, or 17% of their mean size.", "sites": [{"height_ang": -1.19, "segregation_energy_eV": {"r2SCAN": -0.564, "PBEsol": -0.48, "RPBE": -0.479}, "r2SCAN": {"without_the_guest": {"neighbours_ang": "2 Al at 2.783, 6 Al at 2.825, 3 Al at 2.832, 1 Al at 3.283"}, "neighbours_ang": "2 Al at 2.952, 2 Al at 2.965, 2 Al at 2.989, 2 Al at 3.013, 3 Al at 3.062, 1 Al at 3.188, 1 Al at 3.396", "move_off_the_site_ang": 0.13, "segregation_on_the_coarser_mesh_eV": -0.534}}, {"height_ang": -3.51, "segregation_energy_eV": {"r2SCAN": -0.219, "PBEsol": -0.17, "RPBE": -0.171}, "r2SCAN": {"without_the_guest": {"neighbours_ang": "9 Al at 2.824, 3 Al at 2.832"}, "neighbours_ang": "6 Al at 2.976, 2 Al at 2.992, 1 Al at 2.998, 1 Al at 3.066, 2 Al at 3.073", "move_off_the_site_ang": 0.18, "segregation_on_the_coarser_mesh_eV": -0.214}}, {"height_ang": -5.82, "segregation_energy_eV": {"r2SCAN": 0.033}, "r2SCAN": {"without_the_guest": {"neighbours_ang": "12 Al at 2.825"}, "neighbours_ang": "6 Al at 2.974, 6 Al at 3.005", "move_off_the_site_ang": 0.01, "segregation_on_the_coarser_mesh_eV": 0.013}}, {"height_ang": -8.12, "segregation_energy_eV": {"r2SCAN": 0.0}, "r2SCAN": {"without_the_guest": {"neighbours_ang": "12 Al at 2.826"}, "neighbours_ang": "6 Al at 2.973, 6 Al at 3.002", "move_off_the_site_ang": 0.0, "segregation_on_the_coarser_mesh_eV": -0.005}}, {"height_ang": -10.43, "role": "the reference", "stands_at_eV": 0.0, "r2SCAN": {"without_the_guest": {"neighbours_ang": "12 Al at 2.826"}, "neighbours_ang": "6 Al at 2.973, 3 Al at 2.999, 3 Al at 3.006", "move_off_the_site_ang": 0.01}}], "change_in_the_fault's_energy_for_each_percent_of_those_sites_mJ_per_m2": {"about": "It's an estimate for dilute guests spread at random, with no segregation. One part sums the energies on the 6 atomic planes of Al nearest the fault, and is uncertain by about 0.7, from the reference alone. The other is from the fault's own stress, as each per cent changes the lattice by +0.558%, taken as alike along all axes.", "r2SCAN": -35.1, "its_parts": {"from_the_sites": -34.8, "from_the_lattice": -0.3}}, "relaxation_volume_at_the_reference_from_the_cell's_pressure_r2SCAN_ang3": 26.8, "clean_fault_r2SCAN": {"energy_mJ_per_m2": 218, "expansion_along_the_normal_ang": 0.09, "volume_for_each_site_ang3": 16.02}, "perfect_crystal_r2SCAN": {"space_group": "Fm-3m (225)", "unstrained_cell_to_which_the_indices_refer": {"a_ang": 3.995, "b_ang": 3.995, "c_ang": 3.995, "alpha": 90.0, "beta": 90.0, "gamma": 90.0}, "bulk_modulus_at_fixed_shape_and_sites_GPa": 92}, "structures_r2SCAN": {"about": "The atoms are those nearest the guest, in Å from it, with z along the fault's normal.", "cell_ang": [[8.475, -4.893, 0.0], [0.0, 9.786, 0.0], [-0.537, 1.321, 23.177]], "at_a_height_of_-1.19_ang": ["La 0.000 0.000 0.000", "Al -0.571 1.460 2.501", "Al 0.980 -1.229 2.500", "Al -1.406 2.608 -0.082", "Al 1.554 -2.524 -0.079", "Al -1.533 -2.562 -0.147", "Al -2.984 -0.050 -0.149", "Al 1.482 2.618 -0.166", "Al 3.009 -0.027 -0.165", "Al -1.455 -0.841 -2.560", "Al 1.482 -0.833 -2.547", "Al 0.021 1.699 -2.549", "Al -1.925 -1.114 2.284", "Al 2.239 1.292 2.202", "Al -2.765 1.625 -2.428", "Al 0.025 -3.209 -2.428", "Al 2.811 1.623 -2.467", "Al -3.321 1.338 2.272", "Al -0.502 -3.547 2.274", "Al 0.885 3.807 2.292", "Al 3.739 -1.139 2.293", "Al -0.519 -0.302 4.674", "Al -4.172 2.439 -0.135", "Al 0.028 -4.835 -0.134", "Al 4.211 2.430 -0.187", "Al -1.951 3.842 2.328", "Al 2.351 -3.612 2.331", "Al -1.386 4.114 -2.482", "Al 2.871 -3.259 -2.481", "Al -2.837 -3.275 -2.508"], "at_the_reference": ["La 0.000 0.000 0.000", "Al -1.486 -2.574 0.014", "Al 1.489 -2.572 0.012", "Al -2.972 0.001 0.011", "Al -1.483 2.576 0.010", "Al 1.489 2.576 0.009", "Al 2.975 0.002 0.012", "Al 1.491 -0.858 -2.457", "Al -1.488 -0.858 -2.458", "Al 0.002 1.722 -2.457", "Al -1.484 0.858 2.467", "Al 0.001 -1.715 2.468", "Al 1.488 0.859 2.469", "Al 0.001 -3.218 -2.300", "Al -2.786 1.611 -2.301", "Al 2.790 1.612 -2.302", "Al -2.788 -1.610 2.320", "Al 2.790 -1.610 2.321", "Al 0.002 3.222 2.319", "Al -4.235 -2.445 0.010", "Al 0.002 -4.891 0.011", "Al -4.235 2.448 0.011", "Al -2.857 -3.280 -2.338", "Al -1.411 4.116 -2.340", "Al 2.860 -3.280 -2.339", "Al 4.273 -0.834 -2.339", "Al 1.415 -4.112 2.359", "Al -4.268 0.835 2.357", "Al -2.855 3.282 2.357", "Al 2.859 3.283 2.356"]}, "run_times": ["r²SCAN relaxation of the perfect crystal, in the DFT code (1 atoms): 9 s on 8 vCPUs (AMD EPYC).", "r²SCAN single points of the perfect crystal, in the DFT code (10 atoms): 59 s on 8 vCPUs (AMD EPYC).", "r²SCAN relaxations and single points along a slip, in the DFT code, 2 runs (10 atoms): 62 to 598 s each on 16 vCPUs (AMD EPYC).", "a search of a guest's sites and forms on the learned potential PET-MAD (120 atoms): 41 s on 16 vCPUs (Intel Xeon).", "r²SCAN runs of the wide cell without a guest, in the DFT code, 2 runs (120 atoms): 79 to 200 s each on 16 vCPUs (AMD EPYC).", "r²SCAN relaxation and single point of a guest at one site, in the DFT code, 5 runs (120 atoms): 792 to 1,374 s each on 16 vCPUs (Intel Xeon, Intel Xeon Platinum 8259CL).", "PBEsol search for the perfect crystal's volume, in the DFT code (1 atoms): 4 s on 8 vCPUs (AMD EPYC).", "PBEsol single points on r²SCAN's structures, in the DFT code, 3 runs (120 atoms): 335 to 489 s each on 16 vCPUs (AMD EPYC 9755, Intel Xeon, Intel Xeon 6975P-C).", "RPBE search for the perfect crystal's volume, in the DFT code (1 atoms): 5 s on 8 vCPUs (AMD EPYC).", "RPBE single points on r²SCAN's structures, in the DFT code, 3 runs (120 atoms): 416 to 518 s each on 16 vCPUs (Intel Xeon, Intel Xeon 6975P-C, Intel Xeon Platinum 8488C)."]}